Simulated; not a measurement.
{"formula": "Ti4Rh2N", "space_group": "Fd-3m", "property": "plasma frequency and Fermi velocity", "method": {"name": "r²SCAN", "program": "The DFT code and BoltzTraP2 26.3.1", "known_error": "In our tests on 28 metals, its plasma frequencies missed the measured ones by 13% in the median and were mostly too high, most of all in the magnets Fe and FeSn, at 1.7 and 2.6 times the measured."}, "notes": ["BoltzTraP2 interpolated the bands from 897 irreducible k-points. The sums over the Fermi surface are at 300 K, without spin–orbit coupling. The plasma frequency is Drude's, unscreened. All electrons are taken to have one mean free path λ, which isn't calculated. Correlations that make electrons heavier are left out."], "structure": {"origin_choice": 2, "cell": {"a": 11.552}, "sites": [["Ti", "16c", 0, 0, 0], ["Ti", "48f", 0.4439, 0.125, 0.125], ["Rh", "32e", 0.214, 0.214, 0.214], ["N", "16d", 0.5, 0.5, 0.5]], "relaxed_in": "r²SCAN", "starting_structure": "a guess, made by putting other elements into another crystal's structure, and relaxing or resizing it with learned potentials"}, "values": {"plasma_frequency_eV": 1.8, "rms_fermi_velocity_1e5_m_per_s": 1.28, "resistivity_times_mean_free_path_1e-16_ohm_m2": 22.2}, "ground_state": {"method": "r²SCAN", "program": "dft", "energy_above_hull_meV_per_atom": 10, "magnetic_order": "none"}, "notes_on_the_results": {"notes": ["On their own k-mesh, these sums have 1.04 states per eV and atom at the Fermi level."]}, "run_times": {"this_property": ["r²SCAN single point with band energies, 12 runs (28 atoms, 5×5×5 k-mesh): from 13 s (bands at 16 k-points) to 2.1 min (bands at 320 k-points) on 16 vCPUs, summing to 14 min.", "BoltzTraP2, band interpolation and Boltzmann transport, 6 runs (28 atoms, 11 bands): from 4 s (16 irreducible k-points) to 23 s (897 irreducible k-points) on 4 vCPUs (Intel Xeon), summing to 48 s.", "Together these used 3.8 vCPU-hours."]}}